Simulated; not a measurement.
{"reaction": "SiH3N(CH3)2 + CF3 → SiH3N(CH2)(CH3) + CHF3", "what": "Abstraction in the gas: CF3 takes H from C.", "about": "One reaction of two uncharged molecules in the gas. The first is a precursor for atomic layer or chemical vapour deposition, a fragment of one or the product of its earlier exchanges, and the other a co-reactant, etchant, by-product or radical that it may meet. Such reactions run where doses overlap, and are only analogues of those on a surface. The reaction was listed by rule, so the same pair may react faster in another way, and its molecules may never have been made. Each is taken as a monomer, though some, such as BH3 and many of Al's, dimerise. Formulas show which atoms are joined, and no multiple bonds.", "method": {"program": "PySCF 2.15.1, in Gaussian basis sets with density fitting. Elements beyond Kr have scalar-relativistic core potentials, and lighter ones no relativity.", "search": "The learned potential OrbMol-v2 searched each molecule's shapes, conformers and spins. It sought the path from random guesses with the bonds half made, and by drawing the free molecules together, and followed each saddle down on both sides. Isomers of one complex are taken to interconvert freely.", "structures": "The lowest few forms of each molecule and the lowest path's saddles were relaxed in ωB97X-D3(BJ), in def2-TZVP with def2-SVP on C and H. So were that path's intermediates, and the reactants' complex and the deepest one where the potential binds them by over 34 kJ/mol, in one whole spin. That functional also gave the harmonic vibrations (by finite differences), the dipoles, the Mayer bond orders and the Hirshfeld charges, whose free atoms are spherical, spin-restricted Hartree–Fock ones.", "energies": "Single points on those structures in def2-TZVPD, with no counterpoise correction. ωB97M-V is the main method, and each molecule has the spin that is lowest in it. Open shells are unrestricted, and so is a singlet saddle, pair's complex or molecule with a partly filled d shell, where ωB97X-D3(BJ) finds that lower. Those states were tested for stability only in that functional, from which the others start. The d⁰ molecules of Cr, Ru and Os were tested too, unless a doubt says otherwise, but are taken as open shells only where all four functionals prefer that by 8 kJ/mol or more, since exact exchange favours it. Other singlet molecules are restricted and untested. r²SCAN has no exact exchange, and usually puts barriers too low. Spin–orbit coupling is left out, but for the levels of free O, OH and halogen atoms, which are from separate first-order PBE0 runs in our DFT code.", "CCSD(T)": "On restricted Hartree–Fock orbitals with a frozen core, in def2-TZVPP, plus MP2's change on going to def2-QZVPP. It isn't extrapolated to a complete basis. Transition metals' outer s and p shells, and the d shells of Ga to Br and In to I, are correlated in these valence bases with no counterpoise correction, which overbinds their saddles and complexes (by up to 26 kJ/mol, or 39%, in a few tests in MP2).", "thermal_terms": "Ideal gases at 1 bar, of rigid rotors with unscaled harmonic vibrations, each in one conformer. The entropy of modes under about 100 cm⁻¹ is damped by Grimme's formula. All the methods share these terms.", "rates": "Transition-state theory from the free reactants over each saddle, with Eckart's tunnelling. That is in series with their meeting, as hard spheres 5 Å across, and with the products' parting, by detailed balance with such a meeting (or for a single product, with its falling apart at kT/h). They're forward rates, in the limit of high pressure, with any complex in a steady state. An error of 10 kJ/mol changes one eightfold at 300 °C. The shared entropies' error can be tenfold too, and isn't in the spread."}, "known_errors": ["Against measurements on small molecules, ωB97M-V missed three of our five marks. Its reaction enthalpies are off by 7 kJ/mol on average (8%) in 27 cases with no transition metal, which passed, and by 20 (24%) in 14 with one, which missed. Its 16 rates of abstraction are off threefold on average, which passed. Its 12 other rates are off twentyfold, and their changes between like cases by 106%, which missed. The worst are its only two of transition metals: Ti(NMe2)4 with NH3 is ten million times too slow, for no known reason, and Fe(CO)4 with H2, which changes spin, 20,000 times too fast. Its 20 activation energies are off by 7 kJ/mol (42%), which missed. In that order CCSD(T), which lacks that Ti case, is off by 6%, 16%, elevenfold, eightfold and 21%. Four more cases have no calculated rate. Nearly all the rates are of silanes and germanes, and none is of Mo, W, Ru, Rh or Ir, nor of an exchange between centres, a silylation, an addition to an oxo or a transfer of O.", "In 47 random cases with a rate, most of them small, a separate search from other random starts gave one over ten times higher in 1 (2%), by 300,000 times, and over ten times lower in 2.", "DFT refines only the potential's lowest saddle for a stage, unless that fails. "], "molecules": {"SiH3N(CH3)2": {"spin": "singlet", "reacting_bonds": ["C–H 1.11 Å, order 0.96"], "charges_e": ["C -0.06"], "dipole_D": 1.06, "symmetry_number": 1}, "CF3": {"spin": "doublet", "dipole_D": 0.29, "symmetry_number": 3}, "SiH3N(CH2)(CH3)": {"spin": "doublet", "dipole_D": 0.97, "symmetry_number": 1}, "CHF3": {"spin": "singlet", "reacting_bonds": ["C–H 1.10 Å, order 0.99"], "charges_e": ["C +0.21"], "dipole_D": 1.66, "symmetry_number": 3}}, "reaction_enthalpy_at_298_K_kJ_mol": {"ωB97M-V": -63.8, "PW6B95-D3(BJ)": -59.2, "PBE0-D3(BJ)": -56.2, "r²SCAN-D4": -55.7, "CCSD(T)": -63.3, "range": "8.1 kJ/mol, 14% of their mean size", "signs": "agree"}, "of_which_zero_point_kJ_mol": -1.9, "reaction_entropy_at_298_K_J_mol_K": 6.9, "ωB97M-V_reaction_free_energy_at_1_bar_kJ_mol": {"100 °C": -66.4, "200 °C": -67.2, "300 °C": -68.1, "400 °C": -69.1}, "paths": [{"whole_spin": "doublet", "tries": 184, "path": "The lowest found. A lower one may exist.", "stages": [{"saddle_between": "the reactants' complex and the products' complex, by descents on the potential, whose saddle is like this one", "imaginary_mode_cm-1": "1233i", "enthalpy_over_the_free_reactants_at_298_K_kJ_mol": {"ωB97M-V": 13.5, "PW6B95-D3(BJ)": 7.7, "PBE0-D3(BJ)": 2.8, "r²SCAN-D4": -3.8, "CCSD(T)": 21.1, "range": "24.9 kJ/mol, 255% of their mean size", "signs": "differ"}, "of_which_zero_point_kJ_mol": -10.7, "entropy_at_298_K_J_mol_K": -145.2, "parting": ["C–H 1.25 Å, order 0.69"], "forming": ["C–H 1.53 Å, order 0.34"], "charge_on_the_first_reactants_atoms_e": 0.1, "spin_on_them": 0.44, "structure_Å": "C 0.00 0.00 0.00; H 0.06 1.08 -0.22; H -0.25 -0.12 1.06; H 1.00 -0.44 -0.16; N -0.99 -0.68 -0.82; C -0.71 -0.67 -2.22; H -1.40 -1.31 -2.79; H -0.87 0.47 -2.69; H 0.34 -0.92 -2.45; Si -2.61 -0.87 -0.25; H -2.54 -1.31 1.17; H -3.27 -1.89 -1.11; H -3.42 0.39 -0.30; F -1.51 2.60 -2.02; C -1.14 1.91 -3.11; F -0.04 2.47 -3.62; F -2.12 1.97 -4.02"}]}], "rates": {"°C": [100, 200, 300, 400], "log10_rate_constant_cm3_per_molecule_and_s": {"ωB97M-V": [-15.7, -15.3, -15.1, -14.9], "PW6B95-D3(BJ)": [-14.9, -14.7, -14.6, -14.4], "PBE0-D3(BJ)": [-14.5, -14.3, -14.2, -14.1], "r²SCAN-D4": [-13.6, -13.7, -13.7, -13.7], "CCSD(T)": [-16.7, -16.2, -15.8, -15.5], "range": [3.1, 2.5, 2.1, 1.8]}, "ωB97M-V_log10_chance_per_collision": [-6.2, -6.0, -5.7, -5.6], "ωB97M-V_limited_at_300_°C_by": "a saddle", "ωB97M-V_tunnelling_factor_at_the_highest_saddle": [2.3, 1.7, 1.5, 1.3]}, "run_times": ["search over shapes, conformers and spins, with the learned potential OrbMol-v2, 4 runs (4 to 13 atoms): 11 to 25 s each on 4 vCPUs (AMD EPYC, Intel Xeon).", "ωB97X-D3(BJ) relaxations and vibrations, and single points in four functionals, in PySCF, 4 runs (4 to 13 atoms): 54 to 505 s each on 4 vCPUs (AMD EPYC).", "search for a reaction's path, with the learned potential OrbMol-v2, 2 runs (17 atoms): 369 to 499 s each on 16 vCPUs (AMD EPYC).", "ωB97X-D3(BJ) saddle search and vibrations, and single points in four functionals, in PySCF (17 atoms): 1,329 s on 8 vCPUs (AMD EPYC).", "CCSD(T) in a triple-zeta basis, and MP2 in that and a quadruple-zeta one, in PySCF (17 atoms): 10,634 s on 32 vCPUs (AMD EPYC).", "CCSD(T) in a triple-zeta basis, and MP2 in that and a quadruple-zeta one, in PySCF, 2 runs (12 to 13 atoms): 349 to 1,474 s each on 8 vCPUs (AMD EPYC).", "CCSD(T) in a triple-zeta basis, and MP2 in that and a quadruple-zeta one, in PySCF, 2 runs (4 to 5 atoms): 69 to 154 s each on 4 vCPUs (AMD EPYC)."]}